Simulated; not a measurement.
{"formula": "Nb12Bi3Sb", "space_group": "Pmmm", "property": "plasma frequency and Fermi velocity", "method": {"name": "r²SCAN", "program": "The DFT code and BoltzTraP2 26.3.1", "known_error": "In our tests on 28 metals, its plasma frequencies missed the measured ones by 13% in the median and were mostly too high, most of all in the magnets Fe and FeSn, at 1.7 and 2.6 times the measured."}, "notes": ["BoltzTraP2 interpolated the bands from 15625 irreducible k-points. The sums over the Fermi surface are at 300 K, without spin–orbit coupling. The plasma frequency is Drude's, unscreened. All electrons are taken to have one mean free path λ, which isn't calculated. Correlations that make electrons heavier are left out."], "structure": {"cell": {"a": 5.335, "b": 5.335, "c": 10.673}, "sites": [["Nb", "2m", 0, 0.2498, 0], ["Nb", "2n", 0, 0.2529, 0.5], ["Nb", "2s", 0.5, 0, 0.1253], ["Nb", "2s", 0.5, 0, 0.3767], ["Nb", "4x", 0.2518, 0.5, 0.2531], ["Bi", "1f", 0.5, 0.5, 0], ["Bi", "2q", 0, 0, 0.2503], ["Sb", "1h", 0.5, 0.5, 0.5]], "relaxed_in": "r²SCAN", "starting_structure": "a guess, made by putting other elements into another crystal's structure, and relaxing or resizing it with learned potentials"}, "values": {"plasma_frequency_eV": 2.0, "rms_fermi_velocity_1e5_m_per_s": 2.98, "resistivity_times_mean_free_path_1e-16_ohm_m2": 40.0, "lowest_plasma_frequency_eV": 1.94, "highest_plasma_frequency_eV": 2.09, "resistivity_times_mean_free_path_along_best_axis_1e-16_ohm_m2": 38.2, "resistivity_times_mean_free_path_along_worst_axis_1e-16_ohm_m2": 41.4}, "ground_state": {"method": "r²SCAN", "program": "dft", "energy_above_hull_meV_per_atom": 1, "magnetic_order": "none"}, "notes_on_the_results": {"notes": ["The plasma frequency is 2.09 eV along c, 1.96 along b and 1.94 along a, with a root mean square of 2.00. On their own k-mesh, these sums have 0.33 states per eV and atom at the Fermi level.", "The resistivity times λ is 38.2 × 10⁻¹⁶ Ω m² along c, 40.6 along b and 41.4 along a, with a harmonic mean of 40.0."]}, "run_times": {"this_property": ["r²SCAN single point with band energies, 36 runs (16 atoms, 144 k-points): from 17 s (bands at 50 k-points) to 87 s (bands at 919 k-points) on 16 vCPUs (AMD EPYC), summing to 35 min.", "BoltzTraP2, band interpolation and Boltzmann transport, 5 runs (16 atoms): from 3 s (18 bands, 50 irreducible k-points) to 26 s (19 bands, 2,047 irreducible k-points) on 4 vCPUs (AMD EPYC), summing to 42 s.", "BoltzTraP2, band interpolation and Boltzmann transport, 2 runs (16 atoms): 2.0 min (18 bands, 5,517 irreducible k-points) and 17 min (19 bands, 15,625 irreducible k-points) on 32 vCPUs (AMD EPYC).", "Together these used 20 vCPU-hours."]}}